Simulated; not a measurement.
{"formula": "Sr2Ge2S5", "space_group": "P2_1/c", "property": "effective masses", "method": {"name": "r²SCAN without spin–orbit coupling or phonons, as the bare bands' conductivity masses, averaged over each edge's carriers at 300 K", "program": "The DFT code and BoltzTraP2 26.3.1", "known_error": "In our tests against HSE06 with spin–orbit coupling, r²SCAN's mean masses were 8% off for the electrons of 12 semiconductors and 13% off for the holes of nine, which were mostly too light."}, "notes": ["A carrier's mass is the harmonic mean over directions.", "The distance to the next band is the least at one k-point, among the states within 0.1 eV of the edge.", "Coordinates of k are in the reciprocal axes of the conventional cell.", "The remaining notes are on the crystal's structure and ground state.", "The gap in r²SCAN is typically 20 to 30% too narrow, by our tests."], "values": {"electron_mass_mₑ": 0.95, "electron_masses_by_direction_mₑ": {"at 17° from the normal to the ab plane": 0.55, "along b": 1.1, "at 17° from a": 2.1}, "electron_density_of_states_mass_mₑ": 1.6, "effective_density_of_conduction_states_at_300_K_per_cm3": 5.1e+19, "conduction_bottom_at": "zone-boundary point k = (0.5, 0, 0)", "distance_to_the_next_conduction_band_eV": 0.0, "hole_mass_mₑ": 1.7, "hole_masses_by_direction_mₑ": {"at 20° from a": 1.2, "at 20° from the normal to the ab plane": 1.4, "along b": 5.8}, "hole_density_of_states_mass_mₑ": 3.0, "effective_density_of_valence_states_at_300_K_per_cm3": 1.3e+20, "valence_top_at": "zone-boundary point k = (0.5, 0, 0)", "distance_to_the_next_valence_band_eV": 0.0}, "structure": {"cell": {"a": 8.154, "b": 11.908, "c": 11.674, "beta": 130.03}, "sites": [["Sr", "4e", 0.0016, 0.1642, 0.4575], ["Sr", "4e", 0.4781, 0.6974, 0.5269], ["Ge", "4e", 0.1528, 0.0521, 0.16], ["Ge", "4e", 0.4812, 0.018, 0.6884], ["S", "4e", 0.0541, 0.2018, 0.2112], ["S", "4e", 0.0903, 0.0882, 0.9401], ["S", "4e", 0.2554, 0.5557, 0.9655], ["S", "4e", 0.3328, 0.512, 0.2916], ["S", "4e", 0.4907, 0.7054, 0.7985]], "relaxed_in": "r²SCAN", "starting_structure": "a guess, made by putting other elements into another crystal's structure, and relaxing or resizing it with learned potentials"}, "ground_state": {"method": "r²SCAN", "program": "dft", "energy_above_hull_meV_per_atom": 0, "magnetic_order": "none"}, "run_times": {"this_property": ["r²SCAN single point with band energies, 6 runs (36 atoms, 12 k-points): from 23 s (bands at 24 k-points) to 2.5 min (bands at 320 k-points) on 16 vCPUs (AMD EPYC), summing to 10 min.", "BoltzTraP2, band interpolation and Boltzmann transport (36 atoms, 11 bands, 679 irreducible k-points): 15 s on 4 vCPUs (AMD EPYC).", "Together these used 2.7 vCPU-hours."]}}